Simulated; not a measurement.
{"formula": "Cs5CoO2Te", "space_group": "P4/mmm", "property": "Bader charges", "method": {"name": "r²SCAN+rVV10, with Bader's analysis of the density", "program": "our DFT code", "known_error": "In our tests on over 100 crystals, our DFT code's and VASP's mean charges of an element differed by 0.01 e in the median, and by about 0.3 e at most, in perchlorates, where our DFT code's match a calculation with all the electrons."}, "notes": ["A Bader charge is not an oxidation state: in a salt it's usually smaller, and in an alloy it also counts how the atoms share the space.", "Our own script averages the atoms' charges, and gives any maximum of the density on a bond between two like atoms of a non-metal or metalloid to those atoms.", "The values leave out spin–orbit coupling.", "The remaining notes are on the crystal's structure and ground state.", "Without a U, the gap in r²SCAN+rVV10 of a compound with moments on an open d shell can be several times too narrow.", "r²SCAN+rVV10 can choose the wrong magnetic order, or give one to a crystal that really has none."], "structure": {"cell": {"a": 5.917, "c": 9.473}, "sites": [["Cs", "1a", 0, 0, 0], ["Cs", "4i", 0, 0.5, 0.2779], ["Co", "1b", 0, 0, 0.5], ["O", "2g", 0, 0, 0.317], ["Te", "1c", 0.5, 0.5, 0]], "relaxed_in": "r²SCAN+rVV10", "starting_structure": "a guess, made by putting other elements into another crystal's structure, and relaxing or resizing it with learned potentials"}, "values": {"mean_charges_e": {"Cs": 0.74, "Co": 0.35, "O": -1.31, "Te": -1.44}, "mean_basin_volumes_Å3": {"Cs": 39.1, "Co": 28.7, "O": 16.8, "Te": 62.1}}, "ground_state": {"method": "r²SCAN+rVV10", "program": "our DFT code", "energy_above_hull_meV_per_atom": 0, "magnetic_order": "antiferromagnetic"}, "notes_on_the_results": {"notes": ["The basins leave out 4% of the cell, where the density is under 0.001 electrons per bohr³."]}, "run_times": {"this_property": ["Our DFT code, r²SCAN+rVV10 single point with Bader charges (18 atoms, 75 k-points, spin-polarised): 30 s on 16 vCPUs (Intel Xeon)."]}}